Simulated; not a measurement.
{"formula": "TiP2Se6", "space_group": "Fdd2", "property": "orbital make-up of the electronic states", "method": {"name": "r²SCAN+rVV10, with Löwdin's projections of the states", "program": "our DFT code", "known_error": "In our tests on 61 crystals, our DFT code and VASP agreed within 0.05 eV on a centre and 1 point on a share nine times in ten, but another choice of orbitals often changes a share by 10 to 60% of itself, and typically moves a centre by 0.1 eV, or by 0.3 for an early metal's d and 0.7 for a metal's p."}, "notes": ["Our DFT code projects the states on free atoms' orbitals, made orthogonal by Löwdin's method, and our own script averages over energy, so counts and shares are approximate.", "A shell's centre is the mean energy of the middle 80% of its filled states, over all its element's atoms, and its marks are the means around their 10% and 90% points. Its count includes its share of the bonds, so a formally empty shell has one too.", "Energies are from the valence-band top, and states are counted down to −17 eV. A shell may have gaps between its marks, so its centre is a mean and needn't be a level. Weight in a distant band can pull a mark far out, and the centre too.", "The shares of the highest filled and the lowest empty state are means over any states that are degenerate with them. Those within 0.3 eV can differ, since a flatter band nearby can outweigh that state.", "The rest of the states lies in shells that aren't named, such as most elements' outer s, or in no orbital, as between the atoms. Most metals' empty p shells aren't projected on, so their neighbours' counts and shares take in part of that weight.", "These states are calculated without spin–orbit coupling, which would split Se 4p.", "The remaining notes are on the crystal's structure and ground state.", "The gap in r²SCAN+rVV10 is typically 20 to 30% too narrow, by our tests."], "values": {"filled_shells": {"Ti 3d": {"electrons_per_atom": 2.6, "centre_eV": -2.17, "lower_mark_eV": -6.8, "upper_mark_eV": -0.8}, "P 3p": {"electrons_per_atom": 3.0, "centre_eV": null, "lower_mark_eV": null, "upper_mark_eV": -2.8}, "Se 4p": {"electrons_per_atom": 4.4, "centre_eV": -2.22, "lower_mark_eV": -5.5, "upper_mark_eV": -0.5}}, "shares_within_0.3_eV_of_the_valence_band_top_percent": {"Se 4p": 91, "Ti 3d": 3, "P 3p": 2, "the rest": 3}, "shares_within_0.3_eV_of_the_conduction_band_bottom_percent": {"Ti 3d": 75, "Se 4p": 18, "P 3p": 3, "the rest": 4}, "shares_of_the_highest_filled_state_percent": {"Se 4p": 93, "P 3p": 3, "Ti 3d": 2, "the rest": 3}, "shares_of_the_lowest_empty_state_percent": {"Ti 3d": 74, "Se 4p": 15, "P 3p": 3, "the rest": 8}}, "structure": {"cell": {"a": 7.927, "b": 11.412, "c": 22.204}, "sites": [["Ti", "8a", 0, 0, 0], ["P", "16b", 0.1085, 0.061, 0.1625], ["Se", "16b", 0.0056, 0.2373, 0.1738], ["Se", "16b", 0.016, 0.2245, 0.9904], ["Se", "16b", 0.0124, 0.2713, 0.3274]], "relaxed_in": "r²SCAN+rVV10", "starting_structure": "a guess, made by putting other elements into another crystal's structure, and relaxing or resizing it with learned potentials"}, "ground_state": {"method": "r²SCAN+rVV10", "program": "our DFT code", "energy_above_hull_meV_per_atom": 0, "magnetic_order": "none"}, "notes_on_the_results": {"notes": ["Part of P 3p lies far down, among the s bands, which pull its lower mark down to −13.0 eV, and can pull its centre too, which comes out at −6.52 eV, so neither is given as a value."]}, "run_times": {"this_property": ["Our DFT code, r²SCAN+rVV10 single point with density of states (18 atoms, 4×4×4 k-mesh, 9×9×9 k-mesh for the density of states): 1.9 min on 16 vCPUs (AMD EPYC)."]}}